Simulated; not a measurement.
{"formula": "Sr2Pd(OH)8", "space_group": "P2_1/c", "property": "effective masses", "method": {"name": "r²SCAN without spin–orbit coupling or phonons, as the bare bands' conductivity masses, averaged over each edge's carriers at 300 K", "program": "The DFT code and BoltzTraP2 26.3.1"}, "notes": ["A carrier's mass is the harmonic mean over directions.", "The distance to the next band is the least at one k-point, among the states within 0.1 eV of the edge.", "Coordinates of k are in the reciprocal axes of the conventional cell.", "The remaining notes are on the crystal's structure and ground state.", "In our tests on compounds of Rh, Ir, Pd, Pt or Au with oxygen or a halogen, the gap in r²SCAN was typically 30 to 50% narrower than HSE06's, which may itself be too wide."], "caution": "Some of these results are doubtful; see the notes after them.", "values": {"electron_mass_mₑ": 3.2, "electron_masses_by_direction_mₑ": {"at 2° from the normal to the bc plane": 1.4, "at 2° from c": 4.9, "along b": 25}, "electron_density_of_states_mass_mₑ": 6.3, "effective_density_of_conduction_states_at_300_K_per_cm3": 3.9e+20, "conduction_bottom_at": "near k = (0.47, 0.05, −0.41)", "distance_to_the_next_conduction_band_eV": 0.0, "hole_mass_mₑ": 13, "hole_masses_by_direction_mₑ": {"along a": 6.0, "along b": 25, "normal to the ab plane": 48}, "hole_density_of_states_mass_mₑ": 17, "effective_density_of_valence_states_at_300_K_per_cm3": 1.7e+21, "valence_top_at": "zone-boundary point k = (0.5, 0, 0)", "distance_to_the_next_valence_band_eV": 0.0}, "structure": {"cell": {"a": 5.955, "b": 10.986, "c": 5.97, "beta": 113.08}, "sites": [["Sr", "4e", 0.271, 0.1278, 0.6045], ["Pd", "2a", 0, 0, 0], ["O", "4e", 0.0163, 0.1683, 0.8756], ["O", "4e", 0.1187, 0.5616, 0.2506], ["O", "4e", 0.345, 0.0248, 0.2357], ["O", "4e", 0.4428, 0.7304, 0.4746], ["H", "4e", 0.1498, 0.6901, 0.7336], ["H", "4e", 0.2402, 0.6255, 0.3406], ["H", "4e", 0.3653, 0.7381, 0.0774], ["H", "4e", 0.4066, 0.0859, 0.1568]], "relaxed_in": "r²SCAN", "starting_structure": "a guess, made by putting other elements into another crystal's structure, and relaxing or resizing it with learned potentials"}, "ground_state": {"method": "r²SCAN", "program": "dft", "energy_above_hull_meV_per_atom": 0, "magnetic_order": "none"}, "notes_on_the_results": {"notes": ["HSE06 puts the valence top at Γ, so the holes' masses may differ from these."], "on_the_method": {"known_error": "We have no test on bands as narrow as its electrons' and holes', whose masses depend strongly on the functional, and whose real carriers often hop as small polarons."}}, "run_times": {"this_property": ["r²SCAN single point with band energies, 5 runs (38 atoms, 32 k-points): from 11 s (bands at 209 k-points) to 75 s (bands at 320 k-points) on 16 vCPUs, summing to 3.0 min.", "r²SCAN single point with band energies (38 atoms, 32 k-points, bands at 1 k-point): 17 s on 4 vCPUs (Intel Xeon).", "BoltzTraP2, band interpolation and Boltzmann transport (38 atoms, 9 bands, 503 irreducible k-points): 8 s on 4 vCPUs (AMD EPYC).", "Together these used 49 vCPU-minutes."]}}